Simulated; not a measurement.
{"formula": "BaAtF", "space_group": "P4/nmm", "property": "Bader charges", "method": {"name": "r²SCAN+rVV10, with Bader's analysis of the density", "program": "our DFT code", "known_error": "In our tests on over 100 crystals, our DFT code's and VASP's mean charges of an element differed by 0.01 e in the median, and by about 0.3 e at most, in perchlorates, where our DFT code's match a calculation with all the electrons."}, "notes": ["A Bader charge is not an oxidation state: in a salt it's usually smaller, and in an alloy it also counts how the atoms share the space.", "Our own script averages the atoms' charges, and gives any maximum of the density on a bond between two like atoms of a non-metal or metalloid to those atoms.", "The values leave out spin–orbit coupling.", "The remaining notes are on the crystal's structure and ground state.", "Nearly all the compounds of At from which the hull is built are copies of like elements' compounds, so a missing competing phase is likelier than usual.", "Spin–orbit coupling, left out unless a result names it, is strong in At. In our r²SCAN tests it raised four astatides' formation energies by 0.2 eV per At atom, lowered KAtF₄'s by as much, and narrowed the astatides' gaps by up to 0.9 eV.", "The gap in r²SCAN+rVV10 is typically 20 to 30% too narrow, by our tests.", "With spin–orbit coupling a gap in r²SCAN+rVV10 is usually too narrow, so it needn't be nearer the real one than the gap without."], "values": {"mean_charges_e": {"Ba": 1.59, "At": -0.72, "F": -0.87}, "mean_basin_volumes_Å3": {"Ba": 25.7, "At": 50.0, "F": 14.8}}, "structure": {"origin_choice": 2, "cell": {"a": 4.683, "c": 8.255}, "sites": [["Ba", "2c", 0.25, 0.25, 0.159], ["At", "2c", 0.25, 0.25, 0.6537], ["F", "2a", 0.75, 0.25, 0]], "relaxed_in": "r²SCAN+rVV10", "starting_structure": "a guess, made by putting other elements into another crystal's structure, with its cell estimated from like compounds, by learned potentials and a fit to DFT's volumes"}, "ground_state": {"method": "r²SCAN+rVV10", "program": "our DFT code", "energy_above_hull_meV_per_atom": 0, "magnetic_order": "none"}, "run_times": {"this_property": ["Our DFT code, r²SCAN+rVV10 single point with Bader charges (6 atoms, 192 k-points): 23 s on 4 vCPUs (Intel Xeon)."]}}